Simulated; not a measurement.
{"material": "Fm-3m TiN(100) on Pnma SrSnO₃(010)", "family": "metals on semiconductors and insulators", "design": {"substrate": "SrSnO3", "film": "TiN", "fit": 1}, "method": "One abrupt interface between two stoichiometric slabs in vacuum, at 0 K, with the film strained to the substrate. Indices are on the axes of each space group's standard setting. Each crystal was relaxed beforehand in r²SCAN+rVV10 in VASP. The learned potential PET-MAD ranked its faces and endings, and with D3 chose the arrangement, and but for magnetic metals and some other magnets set the film's thinning and inner displacements and each slab's far face, which DFT holds as they are. r²SCAN+rVV10 in our DFT code (PAW, 480 eV, dipole correction) relaxed up to 6 Å on each side of the interface, and the same atoms of each slab alone, for up to three pairs of endings. The values are those of the pair with the highest work of separation less the cost of its two cuts, which is the potential's less what the bare slabs gain in DFT. Band edges are those of the unstrained bulk crystals in HSE06, plus any spin–orbit shift from r²SCAN in VASP, lined up by the atoms' potentials in each slab's middle, and followed to the interface along any field there.", "check_against_measurements": {"summary": "The barriers were compared with published measurements on 249 pairs, whatever face was measured and with a pair's two barriers related by its measured gap, and were 0.45 eV off for electrons and 0.53 for holes (root mean square), with the largest misses on wide gaps. Their differences between two substrates under one metal beat predicting none, though for electrons only narrowly without the gaps of over 5 eV, but those between two metals on one substrate didn't: they were 0.44 eV off against 0.38, though 70% of those measured at 0.2 eV or more had the right sign. The works were compared with those of 62 pairs, mostly from liquid drops on ceramics or glass and then raised by 28% (the median by which the solid metals' calculated surface energies exceed their liquids' measured surface tensions), and were 0.76 J/m² too high on average, most of all on nitrides, SiC and diamond, and their differences were worse than predicting none (1.04 against 0.54 J/m²). The dipole is unchecked. Where two metals' barriers were calculated to differ by 0.65 eV or more, the measured difference was typically a third of that, so a ranking of metals is the calculation's, and may not hold in real contacts. The 25 electron barriers that were calculated at 0.6 eV or less, with 1.5 eV or more for holes, were 0.5 eV too low on average. About a fifth of the library was added after this comparison: most of its magnets, ordered alloys and semimetals, every crystal of over 24 atoms, and those with Pr, Nd or a noble gas. Eleven electron barriers with those metals, seven of them Cr's, were then 0.77 eV off, or 0.43 without Cr on BN, which was 2.2 eV too low. Three more were stopped unfinished.", "properties": {"electron barrier": {"bar": "missed, with an error in a change of substrate of 0.63 eV, against a bar of 0.40 and 1.31 for predicting no change", "least_change_taken_as_resolved": "0.65 eV"}, "hole barrier": {"bar": "missed, with an error in a change of substrate of 0.80 eV, against a bar of 0.40 and 1.71 for predicting no change", "least_change_taken_as_resolved": "0.8 eV"}}, "failed": {"a barrier's change between two metals on one substrate": "an error of 0.44 eV, against a bar of 0.40 and 0.38 for predicting no change", "work of separation": "an error in a change of 1.04 J/m², against a bar of 0.45 and 0.54 for predicting no change"}}, "known_limit": "Against measurements of liquid metals on crystals with a gap, this method's works of separation did worse than predicting no change. They are those of ideal, clean faces, and can be many times the measured ones, above all on diamond, SiC and nitrides.", "warnings": ["Nothing tests how far the two crystals would react in time, or whether this interface could be grown. Other faces, endings or oxygen contents can give very different values."], "caution": "Some of these results are doubtful; see the notes after them.", "substrate": {"formula": "SrSnO3", "space_group": "Pnma", "lattice_lengths_A": [5.719, 8.081, 5.718], "face": "(010)", "cells_in_the_ending": 1, "outer_planes_before_relaxing": "Sn₂O₂, O₂ at 0.6 Å, Sr₂O₂ at 2.3 Å", "on_the_relaxed_bare_face": "each element's outermost atom lies at a depth of 0.0 Å for O, 0.3 Å for Sn and 2.2 Å for Sr", "hse06_gap_eV": 3.57, "r2scan_rvv10_gap_without_spin_orbit_coupling_eV": 2.65, "spin_orbit_coupling_included": true, "bare_ionisation_energy_eV": 7.12, "bare_electron_affinity_eV": 3.54}, "film": {"formula": "TiN", "space_group": "Fm-3m", "lattice_lengths_A": [4.233, 4.233, 4.233], "face": "(100)", "cells_in_the_ending": 1, "outer_planes_before_relaxing": "TiN, TiN at 2.1 Å", "on_the_relaxed_bare_face": "each element's outermost atom lies at a depth of 0.0 Å for N and 0.2 Å for Ti", "note": "The lattice lengths are the unstrained crystal's, and the bare levels the strained film's.", "bare_work_function_eV": 2.77}, "fit": "4 cells of TiN(100) on 1 of SrSnO₃(010), with [01-1] along [001], in 32.7 Å² and 98 atoms; the film is strained by −4.5% and −4.5% in the plane and +1.7% along its normal", "values": {"electron_barrier_eV": -0.57, "hole_barrier_eV": 4.15, "work_of_separation_J_per_m2": 2.37, "shortest_distance_across_A": 2.13, "interface_dipole_eV": -0.2}, "standard_errors": {"electron_barrier_eV": 0.57, "hole_barrier_eV": 0.57, "interface_dipole_eV": 0.57}, "definitions": {"electron_barrier_eV": "The substrate's conduction edge less the Fermi level.", "hole_barrier_eV": "The Fermi level less the substrate's valence edge.", "work_of_separation_J_per_m2": "The energy to part the interface into two relaxed slabs, with the film still strained.", "shortest_distance_across_A": "The shortest distance between an atom of the substrate and one of the film.", "interface_dipole_eV": "How far joining raises the film's levels against the substrate's, from where a common vacuum level puts them.", "standard_errors": "Rough allowances for tied endings, a field in a slab, charge in r²SCAN's bands or a semimetal's gap on the k-mesh. They aren't statistical, and leave out the method's own error."}, "search": ["the learned potential PET-MAD, with D3's dispersion, relaxed 32 placings of 2 pairs of endings, and has a work of separation of 2.58 J/m² for this one", "SrSnO₃ ends, before relaxing and in one cell of its face, in Sn₂O₂, O₂ at 0.6 Å, Sr₂O₂ at 2.3 Å", "TiN ends, before relaxing and in one cell of its face, in TiN, TiN at 2.1 Å"], "other_endings": ["in the same DFT with SrSnO₃ ending in Sr₂O₂, Sn₂O₂ at 1.9 Å, O₂ at 2.3 Å, which ranks 1.26 J/m² behind: electron barrier −0.57 eV, hole barrier 4.14 eV, dipole +1.56 eV and work of separation 1.12 J/m², with a bare ionisation energy of 5.35 eV for SrSnO₃ and Ti–O nearest across (its joined cell's furthest atom, of Ti, moved 0.48 Å; less sure, for charge in r²SCAN's own bands and a negative barrier)"], "bonding": "shortest distance across 2.13 Å (Ti–O, the film's atom first); contacts within 1.17 times their covalent radii and 0.7 Å of both atoms' shortest: Ti–O 12.2 per nm² at 2.13–2.40 Å, N–Sn 6.1 per nm² at 2.22 Å", "structure": {"cell_A": [[5.718, 0.0, 0.0], [0.0, 5.719, 0.0], [0.0, 0.0, 44.8]], "symbols": "Sr Sr O O O O Sn Sn O O Sr Sr O O O O Sn Sn O O Sr Sr O O O O Sn Sn O O Sr Sr O O O O Sn Sn O O Sr Sr O O O O Sn Sn O O Ti N Ti N Ti N Ti N Ti N Ti N Ti N Ti N Ti N Ti N Ti N Ti N Ti N Ti N Ti N Ti N Ti N Ti N Ti N Ti N Ti N Ti N Ti N Ti N", "substrate_atoms": 50, "positions_from_the_learned_potential_A": [[2.77, 5.52, 6.9], [0.09, 2.67, 6.9], [2.56, 2.95, 6.73], [0.3, 0.09, 6.73], [4.04, 1.17, 8.53], [4.54, 4.03, 8.52], [2.87, 2.85, 8.74], [5.71, 5.71, 8.74], [1.67, 4.52, 9.02], [1.19, 1.66, 9.02], [2.84, 0.16, 10.8], [0.02, 3.02, 10.8], [3.23, 2.78, 10.77], [5.35, 5.64, 10.77], [1.24, 1.62, 12.51], [1.62, 4.47, 12.51], [0.0, 0.0, 12.79], [2.86, 2.86, 12.79], [4.48, 4.1, 13.07], [4.1, 1.24, 13.07], [2.89, 5.57, 14.81], [5.69, 2.71, 14.81], [2.48, 2.93, 14.81], [0.38, 0.07, 14.81], [4.1, 1.24, 16.55], [4.48, 4.1, 16.55], [2.86, 2.86, 16.83], [0.0, 0.0, 16.83], [1.62, 4.47, 17.11], [1.24, 1.62, 17.11], [2.83, 0.15, 18.85], [0.03, 3.01, 18.85], [3.24, 2.79, 18.85], [5.34, 5.65, 18.85], [1.22, 1.65, 20.67], [1.64, 4.51, 20.67], [5.7, 0.01, 20.85], [2.87, 2.87, 20.85], [4.48, 4.12, 21.22], [4.1, 1.26, 21.22], [2.86, 5.61, 22.89], [5.72, 2.75, 22.89], [2.53, 2.92, 22.9], [0.33, 0.06, 22.9], [4.29, 1.4, 24.91], [4.29, 4.26, 24.92], [2.85, 2.83, 24.86], [0.02, 5.69, 24.86], [1.44, 4.27, 25.15], [1.43, 1.41, 25.15], [2.86, 5.7, 37.84], [1.43, 1.41, 38.07], [1.43, 1.41, 35.79], [2.86, 5.7, 35.81], [2.86, 5.7, 33.68], [1.44, 1.41, 33.65], [1.43, 1.41, 31.49], [2.86, 5.7, 31.56], [2.86, 5.7, 29.4], [1.43, 1.41, 29.38], [1.43, 1.41, 27.26], [2.87, 5.7, 27.27], [0.0, 5.7, 37.84], [4.29, 1.41, 38.07], [4.29, 1.41, 35.79], [0.0, 5.7, 35.81], [0.0, 5.7, 33.68], [4.29, 1.41, 33.65], [4.29, 1.41, 31.48], [0.0, 5.7, 31.53], [0.0, 5.7, 29.36], [4.29, 1.41, 29.37], [4.29, 1.41, 27.29], [5.72, 5.7, 27.1], [2.86, 2.84, 37.84], [1.43, 4.27, 38.07], [1.43, 4.27, 35.79], [2.86, 2.84, 35.81], [2.86, 2.84, 33.68], [1.44, 4.27, 33.65], [1.43, 4.27, 31.49], [2.86, 2.84, 31.53], [2.86, 2.84, 29.36], [1.43, 4.27, 29.38], [1.44, 4.27, 27.26], [2.87, 2.84, 27.1], [0.0, 2.84, 37.84], [4.29, 4.27, 38.07], [4.29, 4.27, 35.79], [0.0, 2.84, 35.81], [0.0, 2.84, 33.68], [4.29, 4.27, 33.65], [4.29, 4.27, 31.48], [0.0, 2.84, 31.56], [0.0, 2.84, 29.4], [4.29, 4.27, 29.37], [4.29, 4.27, 27.29], [0.0, 2.84, 27.27]], "relaxed_positions_A": [[2.77, 5.52, 6.9], [0.09, 2.67, 6.9], [2.56, 2.95, 6.73], [0.3, 0.09, 6.73], [4.04, 1.17, 8.53], [4.54, 4.03, 8.52], [2.87, 2.85, 8.74], [5.71, 5.71, 8.74], [1.67, 4.52, 9.02], [1.19, 1.66, 9.02], [2.84, 0.16, 10.8], [0.02, 3.02, 10.8], [3.23, 2.78, 10.77], [5.35, 5.64, 10.77], [1.24, 1.62, 12.51], [1.62, 4.47, 12.51], [0.0, 0.0, 12.79], [2.86, 2.86, 12.79], [4.48, 4.1, 13.07], [4.1, 1.24, 13.07], [2.89, 5.57, 14.81], [5.69, 2.71, 14.81], [2.48, 2.93, 14.81], [0.38, 0.07, 14.81], [4.1, 1.24, 16.55], [4.48, 4.1, 16.55], [2.86, 2.86, 16.83], [0.0, 0.0, 16.83], [1.62, 4.47, 17.11], [1.24, 1.62, 17.11], [2.83, 0.15, 18.85], [0.03, 3.01, 18.85], [3.24, 2.79, 18.85], [5.34, 5.65, 18.85], [1.21, 1.66, 20.65], [1.65, 4.52, 20.65], [5.71, 0.01, 20.86], [2.87, 2.87, 20.86], [4.5, 4.09, 21.19], [4.08, 1.23, 21.19], [2.87, 5.62, 22.94], [5.71, 2.76, 22.94], [2.54, 2.91, 22.9], [0.33, 0.05, 22.9], [4.29, 1.39, 24.89], [4.29, 4.25, 24.89], [2.84, 2.82, 24.88], [0.02, 5.68, 24.88], [1.43, 4.26, 25.14], [1.43, 1.4, 25.14], [2.86, 5.69, 37.88], [1.43, 1.4, 38.12], [1.43, 1.4, 35.84], [2.86, 5.69, 35.86], [2.86, 5.69, 33.73], [1.43, 1.4, 33.7], [1.43, 1.4, 31.53], [2.86, 5.69, 31.58], [2.86, 5.69, 29.46], [1.43, 1.4, 29.39], [1.43, 1.4, 27.27], [2.87, 5.69, 27.33], [0.0, 5.69, 37.88], [4.29, 1.4, 38.12], [4.29, 1.4, 35.84], [0.0, 5.69, 35.86], [0.0, 5.69, 33.73], [4.29, 1.4, 33.7], [4.29, 1.4, 31.52], [0.0, 5.69, 31.54], [0.0, 5.69, 29.32], [4.29, 1.4, 29.38], [4.29, 1.4, 27.29], [5.71, 5.69, 27.1], [2.86, 2.83, 37.88], [1.43, 4.26, 38.12], [1.43, 4.26, 35.84], [2.86, 2.83, 35.86], [2.86, 2.83, 33.73], [1.43, 4.26, 33.7], [1.43, 4.26, 31.53], [2.86, 2.83, 31.54], [2.86, 2.83, 29.32], [1.43, 4.26, 29.39], [1.43, 4.26, 27.27], [2.87, 2.83, 27.1], [0.0, 2.83, 37.88], [4.29, 4.26, 38.12], [4.29, 4.26, 35.84], [0.0, 2.83, 35.86], [0.0, 2.83, 33.73], [4.29, 4.26, 33.7], [4.29, 4.26, 31.52], [0.0, 2.83, 31.58], [0.0, 2.83, 29.46], [4.29, 4.26, 29.38], [4.29, 4.26, 27.29], [-0.0, 2.83, 27.33]], "largest_force_eV_per_A": 0.035}, "notes_on_the_results": {"warnings": ["The Fermi level has reached r²SCAN's own conduction band, whose carriers hold it back, so the barriers are less sure. The edges are read just behind the relaxed atoms.", "A negative barrier's size isn't reliable, since the edges were corrected after the charge had settled, and the k-mesh misses the band's extremum. It means that there is little or no barrier, and that the other is about the gap."]}, "run_times": ["structure search with the learned potential PET-MAD and D3 (98 atoms): 196 s on 16 vCPUs (AMD EPYC).", "r²SCAN+rVV10 potentials and edges of a bulk crystal in our DFT code (20 atoms): 15 s on 16 vCPUs (AMD EPYC).", "HSE06 band edges of a bulk crystal in our DFT code (20 atoms): 12 s on 60 vCPUs (AMD EPYC).", "r²SCAN+rVV10 relaxation of a slab in our DFT code, 5 runs (48 to 98 atoms): 37 to 449 s each on 16 vCPUs (AMD EPYC, Intel Xeon).", "r²SCAN+rVV10 single point of a slab in our DFT code, 5 runs (48 to 98 atoms): 28 to 413 s each on 16 vCPUs (AMD EPYC, Intel Xeon)."]}